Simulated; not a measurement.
{"what": "One Ar atom of 25 eV hits bare α-Al₂O₃(0001), along the normal, as an ion from a plasma would", "aimed_at": "a point 0.1 Å from the highest Al atom", "series": "Other records change one of the energy, the projectile, the angle, the aim and the surface.", "method": "Born–Oppenheimer dynamics on r²SCAN forces from plane-wave PAW DFT in VASP, at a cutoff of 400 eV, with the PAW files Al_GW, O_GW_new and Ar_GW, the Γ point, Gaussian smearing of 0.08 eV and no dipole correction. Our script moved the atoms by velocity Verlet, with a varying time step. The slab was relaxed in r²SCAN, to forces of 0.03 eV/Å, and starts at rest, with no thermal or zero-point motion. The Ar arrives as a neutral atom with 25 eV far from the surface, and stands for an ion that has been neutralised on its way in. The atoms at the slab's back are on weak springs, with friction and a mass of at least 16 daltons, so that they take up the shock as a deep solid would. Atoms over 4.7 Å to the side of the first contact have a weaker friction, which takes up what would have spread sideways, unless the projectile has touched them or they're off their sites. Spin-polarised states are tried as atoms come loose. They're also tried every 70 steps while a bond is broken. From 154 fs on, up to 32 more trials come every four steps while a recoil of B, C, N, O, S, Se, Mo or W that has been torn from its bonds has no moment, or has come back with a high spin (when a lower one is tried), and up to 20 of them every ten steps while a bond is broken and there's no spin. A torn recoil counts as loose. If a trial's state is lower, and the atom or group that gains the moment is loose, that gets the difference back as motion, having been pulled back by too high a state. Otherwise the difference is lost. Whatever comes clear of the slab is taken out of the cell, and its energy is corrected for the rest of its way by calculating it and the slab apart. The run ends 60 fs after the last atom had 1 eV or was on its way out, or at a limit of time or steps. It goes on for up to 510 fs after the hardest collision while a halogen, or a projectile heavier than He, is driven in and most of the energy is potential, since it may then rebound. If a bond has changed, an atom other than H is over 2 Å from its place, or the slab has gained or lost an atom, it's then relaxed with its back held, which is a sudden quench.", "surface": "The slab was cut from the bulk crystal, with 4 Al–O₃–Al layers, of which the lowest is held. Its back is bare and relaxed. The cell is Al₅₆O₈₄, over 137 Å², and 6.8 Å thick. Here only 35 atoms count as its back, and the rest are free.", "known_errors": "This is one trajectory, and no yield or mean. The first collision changes smoothly with the aim and the energy, but what leaves and what damage stays can change wholly with a shift of a few tenths of an Å, as a real surface's vibrations would bring. The surface is undamaged, where one under a plasma is soon disordered. The electrons stay in their ground state, so an ion's neutralisation energy and any heating of the electrons are left out. The usual cells' sizes and frictions were tested with the learned potential NEP89 and a ZBL repulsion, on 780 impacts of Ar at 25 to 75 eV on 13 surfaces, against cells of about 800 to 1,500 atoms, which for the amorphous ones were wider but no deeper. The projectile's fate was the same in 97%, and the energy that it kept differed by a mean 0.4% of the impact's. Where either cell lost an atom off its top, both lost as many in about 70%. The counts of broken bonds differed by 28% of their mean. This sort of impact hasn't been checked against measurements.", "depths": "Depths count down from the host's top, which is the highest atom of its own elements in the slab at rest, outside any loose molecule, and are negative above that. Bonds are judged by distance.", "first_atoms_near_the_line_of_flight_in_r²SCAN": [{"atom": "Al", "depth_Å": 0.0, "off_the_line_by_Å": 0.1, "bonded_to": "3 O", "its_shortest_bond_Å": 1.69, "Bader_charge_e": 2.44}, {"atom": "O", "depth_Å": 0.14, "off_the_line_by_Å": 1.61, "bonded_to": "3 Al", "its_shortest_bond_Å": 1.69, "Bader_charge_e": -1.65}, {"atom": "O", "depth_Å": 0.14, "off_the_line_by_Å": 1.67, "bonded_to": "3 Al", "its_shortest_bond_Å": 1.69, "Bader_charge_e": -1.65}, {"atom": "O", "depth_Å": 0.14, "off_the_line_by_Å": 1.78, "bonded_to": "3 Al", "its_shortest_bond_Å": 1.69, "Bader_charge_e": -1.65}], "outcome_in_r²SCAN": "The Ar is reflected, and keeps 1.78 eV (7.1% of its energy). Nothing else leaves within 232 fs. No bond is left broken or new.", "the_trajectory_in_r²SCAN": {"fs": 232, "steps": 104, "the_projectile's_greatest_depth_Å": -1.13, "its_closest_approaches_Å": {"Al": 1.47, "O": 2.15}, "what_came_clear": [{"what": "Ar", "through": "the top", "clear_after_fs": 172, "kinetic_energy_far_away_eV": 1.78, "degrees_from_the_normal": 5, "turned_by_degrees": 175, "cost_of_the_rest_of_its_way_when_taken_out_eV": 0.01}], "greatest_kinetic_energy_of_one_of_the_slab's_atoms_eV": {"Al": {"in_the_trajectory": 17.88, "from_a_head-on_collision_of_two_free_atoms": 24.06}, "O": {"in_the_trajectory": 1.1, "from_a_head-on_collision_of_two_free_atoms": 20.42}}, "where_the_energy_is_at_the_end_eV": {"the_motion_of_all_that_left": 1.78, "the_motion_of_all_that_stayed": 5.94, "potential_energy": 4.95, "taken_up_by_friction": 12.45, "lost_by_the_total's_error": -0.11}, "some_steps": {"columns": ["fs", "the projectile's depth, Å", "its kinetic energy, eV", "its nearest atom, Å", "the slab's kinetic energy, eV", "the potential energy, eV"], "rows": [[1.2, -3.87, 25.03, "Al 3.87", 0.0, -0.03], [7.1, -3.22, 25.08, "Al 3.22", 0.0, -0.07], [13.0, -2.57, 25.08, "Al 2.57", 0.0, -0.05], [18.9, -1.93, 23.49, "Al 1.92", 0.02, 1.5], [26.3, -1.29, 5.39, "Al 1.47", 7.19, 12.54], [65.4, -1.59, 1.27, "O 2.70", 9.99, 11.89], [87.6, -2.2, 1.74, "O 3.07", 8.55, 9.46], [108.6, -2.82, 1.86, "O 3.34", 7.04, 9.66], [129.6, -3.45, 1.86, "Al 3.68", 7.13, 8.41], [150.6, -4.07, 1.83, "Al 3.93", 7.76, 6.33], [171.6, -4.69, 1.79, "Al 4.35", 5.66, 7.34], [213.6, null, null, null, 5.12, 6.24]]}}, "the_hardest_collision": {"about": "The step with the greatest force on the projectile, before anything had left. Its potential energy counts from the slab at rest and the projectile far away, and is a single point in each method on r²SCAN's structures.", "fs": 26.3, "depth_Å": -1.29, "nearest_atom": "Al", "distance_Å": 1.47, "r²SCAN_force_eV_per_Å": 51.0, "the_projectile's_kinetic_energy_eV": 5.39, "potential_energy_eV": {"r²SCAN": 12.54, "r²SCAN+rVV10": 12.38, "PBEsol": 12.18, "RPBE": 13.27}, "the_methods'_spread": "1.09 eV, which is 4% of the impact's energy"}, "starting_structure": {"about": "36 atoms at and beneath the first contact, relaxed in r²SCAN. All places are in Cartesian Å, with x and y from the aim, and z from the host's top. The line of flight crosses x = y = 0 at z = 0.00.", "cell": [[12.576, 0.0, 0.0], [-6.288, 10.891, 0.0], [0.0, 0.0, 20.8]], "r²SCAN_gap_on_these_k-points_eV": 5.37, "atoms": ["Al -0.09 -0.03 0.00", "Al 3.50 3.08 0.00", "Al 4.40 -1.59 0.00", "O 1.48 -0.62 -0.14", "O -0.37 1.63 -0.14", "O -1.39 -1.10 -0.14", "O 2.20 2.01 -0.14", "O 0.53 -3.04 -0.14", "O -3.01 0.93 -0.14", "O 3.10 -2.66 -0.14", "O 0.58 4.04 -0.14", "O 4.12 0.07 -0.14", "O -3.97 -1.49 -0.14", "O -2.29 3.56 -0.14", "O -2.11 -3.74 -0.14", "Al 2.60 0.48 -1.00", "Al -1.89 2.04 -1.00", "Al -0.99 -2.63 -1.00", "Al 0.80 2.56 -1.28", "Al 1.70 -2.11 -1.28", "Al -2.79 -0.55 -1.28", "O 1.20 0.96 -2.28", "O 0.12 -1.65 -2.28", "O -1.60 0.58 -2.28", "O 2.89 -0.97 -2.28", "O -0.77 3.02 -2.28", "O -2.40 -2.15 -2.28", "O 3.72 1.46 -2.28", "O -0.70 -4.08 -2.28", "O -3.29 2.52 -2.28", "Al -0.09 -0.03 -3.18", "Al 2.60 0.48 -3.59", "Al -1.89 2.04 -3.59", "Al -0.99 -2.63 -3.59", "O 1.31 -0.51 -4.48", "O -0.38 1.42 -4.48"]}, "run_times": ["r²SCAN relaxation in VASP (140 atoms): 450 s on 32 vCPUs (AMD EPYC).", "single points of a free atom or molecule in VASP, in several spin states (r²SCAN) (1 atoms): 32 s on 16 vCPUs (AMD EPYC).", "a leg of a r²SCAN trajectory in VASP, 3 runs (141 atoms): 6,988 to 7,404 s each on 32 vCPUs (AMD EPYC).", "single points in VASP (r²SCAN, r²SCAN+rVV10, PBEsol, RPBE), 2 runs (140 to 141 atoms): 216 to 365 s each on 32 vCPUs (AMD EPYC).", "single points of a free atom or molecule in VASP, in several spin states (r²SCAN, r²SCAN+rVV10, PBEsol, RPBE) (1 atoms): 54 s on 16 vCPUs (AMD EPYC).", "r²SCAN single point in VASP, with Bader's charges by critic2 (140 atoms): 150 s on 32 vCPUs (AMD EPYC)."]}